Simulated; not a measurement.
{"series": "Wet etching by water, helped by ethylenediamine, with 3 further water molecules: Si–NHSiH₃, with NH₂ or OH on the centre", "what_changes": "the number of OH groups on the centre", "about": "These values are gathered from the members' own records, and the series may have further members that aren't given here. A pair of members is compared in the methods that have both. The methods disagree on it if two put it in opposite orders, each by more than any stated margin, and it's otherwise too close to tell if one is within that margin. Signs are counted likewise. A percentage is null where the mean size is within the margin. Agreement between methods doesn't show that they're right.", "quantities": [{"quantity": "the free-energy barrier at 25 °C, in kJ/mol, as the largest rise from the separate reactants, their complex or an intermediate", "methods_and_checks": ["Each cluster is a free molecule, whose name gives the bond that breaks after a dash, or as atoms 1 and 2 of its SMILES, and one step's rate isn't a film's etch rate. The functionals' values are def2-TZVPD single points by PySCF 2.15.1, in SMD water unless another continuum is named, on B3LYP-D4's structures, which a learned potential proposed, and with B3LYP-D4's vibrations. Any CCSD(T) is Psi4 1.11's DLPNO, with MP2's correction to the basis limit and ωB97M-V's solvation. The separate reactants are the cluster alone, and the etchant with its waters, each at 1 mol/L but for water, which is pure. Every method's barrier is along the path whose top is the lowest found by ωB97M-V, though it may start from a minimum beside that path, and every method's highest free energy is on that same path, which needn't be the lowest by the other methods. These calculations missed their check against measurements. ωB97M-V's barriers are 13 kJ/mol (17%) off on average for molecules in water, and order 49 of 53 clearly different pairs rightly, but its differences are about as far off as the measured ones are large. Against films' etch rates it's 27 kJ/mol (30%) off for Si, Ge and their compounds, and 44 (54%) too low for metals' oxides. It orders only 24 of 35 clear pairs of films rightly, and wrongly makes nitride faster than silica in dilute HF, and Ge slower than Si in H₂O₂.", "Water's own path also runs in such a bath, so a barrier above water's doesn't mean that this etchant slows the step."]}, {"quantity": "the path's highest free energy above the separate reactants at 25 °C, in kJ/mol", "methods_and_checks": ["Each cluster is a free molecule, whose name gives the bond that breaks after a dash, or as atoms 1 and 2 of its SMILES, and one step's rate isn't a film's etch rate. The functionals' values are def2-TZVPD single points by PySCF 2.15.1, in SMD water unless another continuum is named, on B3LYP-D4's structures, which a learned potential proposed, and with B3LYP-D4's vibrations. Any CCSD(T) is Psi4 1.11's DLPNO, with MP2's correction to the basis limit and ωB97M-V's solvation. The separate reactants are the cluster alone, and the etchant with its waters, each at 1 mol/L but for water, which is pure. Every method's barrier is along the path whose top is the lowest found by ωB97M-V, though it may start from a minimum beside that path, and every method's highest free energy is on that same path, which needn't be the lowest by the other methods. These calculations missed their check against measurements. ωB97M-V's barriers are 13 kJ/mol (17%) off on average for molecules in water, and order 49 of 53 clearly different pairs rightly, but its differences are about as far off as the measured ones are large. Against films' etch rates it's 27 kJ/mol (30%) off for Si, Ge and their compounds, and 44 (54%) too low for metals' oxides. It orders only 24 of 35 clear pairs of films rightly, and wrongly makes nitride faster than silica in dilute HF, and Ge slower than Si in H₂O₂.", "Water's own path also runs in such a bath, so a barrier above water's doesn't mean that this etchant slows the step."], "members": [{"member": "Si(NH₂)₃–NHSiH₃", "ωB97M-V": 65.8, "LC-ωPBE-D3(BJ)": 65.5, "ωB97M-V in C-PCM": 79.6}, {"member": "Si(NH₂)₂(OH)–NHSiH₃", "ωB97M-V": 65.7, "PBE0-D3(BJ)": 54.7, "r²SCAN-D4": 47.5, "LC-ωPBE-D3(BJ)": 59.9, "ωB97M-V in C-PCM": 72.0}, {"member": "Si(OH)₃–NHSiH₃", "ωB97M-V": 68.1, "PBE0-D3(BJ)": 58.9, "r²SCAN-D4": 51.2, "LC-ωPBE-D3(BJ)": 62.8, "ωB97M-V in C-PCM": 67.1}]}]}